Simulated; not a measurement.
{"formula": "Sr7Al13", "space_group": "P-3m1", "property": "plasma frequency and Fermi velocity", "method": {"name": "r²SCAN", "program": "The DFT code and BoltzTraP2 26.3.1", "known_error": "In our tests on 28 metals, its plasma frequencies missed the measured ones by 13% in the median and were mostly too high, most of all in the magnets Fe and FeSn, at 1.7 and 2.6 times the measured."}, "notes": ["BoltzTraP2 interpolated the bands from 2740 irreducible k-points. The sums over the Fermi surface are at 300 K, without spin–orbit coupling. The plasma frequency is Drude's, unscreened. All electrons are taken to have one mean free path λ, which isn't calculated. Correlations that make electrons heavier are left out."], "structure": {"cell": {"a": 5.851, "c": 16.667}, "sites": [["Sr", "1a", 0, 0, 0], ["Sr", "2c", 0, 0, 0.393], ["Sr", "2d", "1/3", "2/3", 0.1075], ["Sr", "2d", "1/3", "2/3", 0.3217], ["Al", "2d", "1/3", "2/3", 0.6468], ["Al", "2d", "1/3", "2/3", 0.908], ["Al", "3f", 0.5, 0, 0.5], ["Al", "6i", 0.1625, 0.8375, 0.784]], "relaxed_in": "r²SCAN", "starting_structure": "a guess, made by putting other elements into another crystal's structure, and relaxing or resizing it with learned potentials"}, "values": {"plasma_frequency_eV": 3.29, "rms_fermi_velocity_1e5_m_per_s": 4.82, "resistivity_times_mean_free_path_1e-16_ohm_m2": 24.6, "lowest_plasma_frequency_eV": 1.81, "highest_plasma_frequency_eV": 3.82, "resistivity_times_mean_free_path_along_best_axis_1e-16_ohm_m2": 19.3, "resistivity_times_mean_free_path_along_worst_axis_1e-16_ohm_m2": 54.2}, "ground_state": {"method": "r²SCAN", "program": "dft", "energy_above_hull_meV_per_atom": 4, "magnetic_order": "none"}, "notes_on_the_results": {"notes": ["The plasma frequency is 3.82 eV in the ab plane and 1.81 along c, with a root mean square of 3.29. On their own k-mesh, these sums have 0.44 states per eV and atom at the Fermi level.", "The resistivity times λ is 19.3 × 10⁻¹⁶ Ω m² in the ab plane and 54.2 along c, with a harmonic mean of 24.6."]}, "run_times": {"this_property": ["r²SCAN single point with band energies, 12 runs (20 atoms, 144 k-points): from 9 s (bands at 25 k-points) to 77 s (bands at 1,370 k-points) on 16 vCPUs (AMD EPYC), summing to 6.9 min.", "BoltzTraP2, band interpolation and Boltzmann transport, 6 runs (20 atoms, 8 bands): from 3 s (25 irreducible k-points) to 37 s (2,740 irreducible k-points) on 4 vCPUs (AMD EPYC), summing to 56 s.", "Together these used 1.9 vCPU-hours."]}}